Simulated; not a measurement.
{"property": "ideal compressive strength", "host": "GaSb", "host_structure": "zinc-blende", "load": "compression along [1 0 0]", "series": ["Ideal strengths of zinc-blende GaSb", "The ideal strength of zinc-blende crystals in compression along [1 0 0]"], "definition": "The crystal is shortened along [1 0 0], which is z, with its atoms and the other five stresses relaxed. The stress and strain along z count as positive in compression. The x axis is along [0 1 0]. The ideal strength is the first peak of the true stress against the engineering strain, along a path that keeps the cell's periodicity and the symmetry that the load leaves. It is an upper bound for a crystal with no defects, and real ones usually fail far below it.", "method": "r²SCAN, PBEsol and RPBE each relaxed the crystal and followed its own path, in VASP 6.6.1 (a patched build), in a cell of 2 atoms with 4,096 k-points and Gaussian smearing of 0.1 eV. All values are from plane waves to 600 eV and the PAW datasets Ga_h and Sb_d_GW. Stresses were corrected for the basis's Pulay stress. An optimiser of ours relaxed whatever the load's symmetry leaves free, until what was left should change the stress by about 1% or 0.02 GPa, though a point, even the peak, can be some 6% high where the crystal is about to give way. The highest point was then nudged, within that symmetry, and relaxed again more tightly. A fall of under 2% or 0.03 GPa isn't counted as a peak. The peak is the highest calculated point, so its strain can be off by half a step, and its stress can be about 2% low. HSE06 is a single point at r²SCAN's peak, on 125 k-points. Its stress is the slope of its energy along that path, with r²SCAN's change to the finer mesh added, so it only estimates its own peak. The runs had no spin, and at the highest stress a start from parallel moments found no lower state. r²SCAN's path was tested near its highest stress, and further back if it was unstable there. The test took the phonons by finite displacements (Phonopy), at the 16 wavevectors of a supercell of 32 atoms with 64 k-points, and long waves in every direction from the elastic constants under that stress. It misses instabilities at other wavevectors, and any that has healed by that strain. Wavevectors are in the conventional cell's reciprocal vectors. Gaps are those on the k-mesh. There is no spin–orbit coupling, zero-point motion or temperature.", "known_errors": "Values of this sort haven't been checked against measurements. In a sample of cases, a finer k-mesh with less smearing moved most peaks by under 1%, but several metals' by up to 7%. Where a curve pauses, the mesh can also decide whether that pause counts as the first peak, and so change the value severalfold. Single points in a second code, our DFT code, on the same structures gave most peak stresses within 2%, and all over 1 GPa within 6%. Where PBEsol's peak was estimated in the same way as HSE06's, as a test, it missed that functional's own by 1% at the median, but by over 10% in a few cases.", "peak_stress_GPa": {"r2SCAN": 6.19, "PBEsol": 4.79, "RPBE": 5.16, "HSE06": 6.39}, "agreement": "The methods span 1.6 GPa, or 28% of their mean size.", "strain_at_the_peak_percent": {"r2SCAN": 18.0, "PBEsol": 14.0, "RPBE": 18.0}, "how_the_path_ends": {"r2SCAN, PBEsol and RPBE": "The stress passes through a smooth peak."}, "earlier_instability": "In r²SCAN no tested phonon or long wave is clearly unstable at a strain of 14.0%, where the stress is 97% of its highest.", "peak_stress_over_modulus_under_this_load_r2SCAN": 0.097, "unstrained_crystal": {"space_group": "F-43m (216)", "conventional_cell_to_which_the_indices_refer": {"r2SCAN": {"a_ang": 6.135}, "PBEsol": {"a_ang": 6.113}, "RPBE": {"a_ang": 6.283}}, "modulus_under_this_load_from_the_elastic_constants_r2SCAN_GPa": 64, "the_same_from_a_parabola_through_the_path's_first_three_points_r2SCAN_GPa": 65, "structure_r2SCAN": {"cell_ang": [[3.068, 3.068, 0.0], [0.0, 3.068, 3.068], [3.068, 0.0, 3.068]], "atoms_ang": ["Ga 0.000 0.000 0.000", "Sb 1.534 1.534 1.534"]}}, "path_r2SCAN": {"columns": ["strain_percent", "stress_GPa", "energy_meV_per_atom", "volume_change_percent", "strain_along_x_percent", "strain_along_y_percent", "the_Ga–Sb_bond_that_stretches_most_ang", "gap_eV"], "rows": ["0.0 | -0.01 | 0.0 | 0.0 | 0.0 | 0.0 | 2.657 | 0.38", "0.8 | 0.5 | 0.4 | -0.3 | 0.2 | 0.2 | 2.654 | 0.36", "2.0 | 1.25 | 2.3 | -0.8 | 0.6 | 0.6 | 2.65 | 0.33", "4.0 | 2.4 | 9.0 | -1.5 | 1.3 | 1.3 | 2.645 | 0.27", "6.0 | 3.42 | 19.9 | -2.1 | 2.0 | 2.0 | 2.642 | 0.2", "8.0 | 4.37 | 34.7 | -2.8 | 2.8 | 2.8 | 2.638 | 0.0", "10.0 | 5.1 | 52.9 | -3.4 | 3.6 | 3.6 | 2.638 | 0.0", "12.0 | 5.69 | 74.1 | -4.0 | 4.4 | 4.4 | 2.637 | 0.0", "14.0 | 5.99 | 97.2 | -4.5 | 5.4 | 5.4 | 2.639 | 0.0", "16.0 | 6.15 | 121.7 | -5.1 | 6.3 | 6.3 | 2.642 | 0.0", "18.0 | 6.19 | 147.1 | -5.6 | 7.3 | 7.3 | 2.645 | 0.0", "20.0 | 6.05 | 172.8 | -6.2 | 8.3 | 8.3 | 2.65 | 0.0"]}, "tests_of_stability_r2SCAN": {"columns": ["strain_percent", "lowest_phonon", "stiffness_of_the_softest_long_wave_GPa"], "rows": ["14.0 | 1.39 THz at q = (0, 1, 0) | 8.4"]}, "path_PBEsol_strain_percent_and_stress_GPa": "0.0 -0.01; 0.8 0.46; 2.0 1.12; 4.0 2.15; 6.0 3.07; 8.0 3.81; 10.0 4.36; 12.0 4.66; 14.0 4.79; 16.0 4.77; 18.0 4.64", "path_RPBE_strain_percent_and_stress_GPa": "0.0 0.03; 0.8 0.44; 2.0 1.03; 4.0 1.99; 6.0 2.86; 8.0 3.63; 10.0 4.28; 12.0 4.8; 14.0 5.07; 16.0 5.15; 18.0 5.16; 20.0 4.97", "at_the_highest_stress_r2SCAN": {"space_group": "I-4m2 (119)", "stresses_xx_yy_zz_yz_xz_xy_GPa_tension_positive": [-0.01, -0.01, -6.19, 0.0, 0.0, 0.0], "bonds_in_the_cell_with_their_lengths_unstrained_and_here_ang": ["4 Ga–Sb: 2.66 to 2.65"], "structure": {"cell_ang": [[3.291, 3.291, 0.0], [0.0, 3.291, 2.515], [3.291, 0.0, 2.515]], "atoms_ang": ["Ga 0.000 0.000 0.000", "Sb 1.645 1.645 1.258"]}}, "gaps_there_on_HSE06's_mesh_eV": {"HSE06": 0.0, "r2SCAN": 0.0}, "run_times": ["r²SCAN relaxation of the crystal, in VASP (2 atoms): 235 s on 16 vCPUs (AMD EPYC).", "r²SCAN relaxations along the path, in VASP (2 atoms): 1,419 s on 16 vCPUs (AMD EPYC).", "r²SCAN single point at the peak, and a trial of moments, in VASP (2 atoms): 177 s on 16 vCPUs (AMD EPYC).", "HSE06 single point at the peak, in VASP (2 atoms): 1,728 s on 32 vCPUs (AMD EPYC).", "r²SCAN single point at the peak, in VASP (2 atoms): 27 s on 16 vCPUs (AMD EPYC).", "r²SCAN phonons and stiffness of the unstrained crystal, in VASP (32 atoms): 6,868 s on 32 vCPUs (Intel Xeon).", "r²SCAN phonons and stiffness of the strained crystal, in VASP (32 atoms): 15,279 s on 32 vCPUs (AMD EPYC).", "PBEsol relaxation of the crystal, in VASP (2 atoms): 38 s on 16 vCPUs (AMD EPYC).", "PBEsol relaxations along the path, in VASP (2 atoms): 441 s on 16 vCPUs (AMD EPYC).", "RPBE relaxation of the crystal, in VASP (2 atoms): 53 s on 16 vCPUs (AMD EPYC).", "RPBE relaxations along the path, in VASP (2 atoms): 390 s on 16 vCPUs (AMD EPYC)."]}